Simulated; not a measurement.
{"material": "amorphous Si₆₆Y₁₉Al₁₅ oxide", "family": "silicate, aluminate and oxynitride glasses", "design": {"Al": 15, "Mg": 0, "Sr": 0, "La": 0, "Y": 19, "Sc": 0, "Ta": 0, "Ti": 0, "nitrogen": 0}, "nominal_atomic_percent": {"Si": 23.32, "Y": 6.71, "Al": 5.3, "O": 64.66}, "method": "One small cell of this glass, which a learned potential quenched from the melt. r²SCAN in the DFT code relaxed the atoms without spin, in a cell whose volume the potential had set, and HSE06 was run on the result. A gap lies between a cell's highest filled and lowest empty levels at Γ, so tail and defect states count. The formation energy is from the elements' crystals and O₂ and N₂ molecules, with no correction. The quench is many orders of magnitude faster than any real melt's, and the glass has no hydrogen or pores, so a deposited film may be denser or lighter. This composition may crystallise or unmix when it is really melted.", "check_against_measurements": "None of these values has been checked against measurements.", "atoms_in_the_cell": {"Al": 5, "O": 53, "Si": 19, "Y": 5}, "shows_crystalline_order": false, "formation_energy_ev_per_atom": -3.088, "r2scan_gap_ev": 4.557, "hse06_gap_ev": 5.666, "relaxation": {"converged": true, "steps": 7, "energy_change_ev": -0.085, "largest_force_left_ev_per_angstrom": 0.059}, "structure_from_the_learned_potential": {"cubic_cell_side_angstrom": 10.511, "positions_angstrom": {"Al": [[6.558, 7.195, 8.666], [4.41, 10.021, 0.8], [8.232, 9.774, 4.452], [1.337, 1.679, 10.045], [8.045, 8.866, 0.306]], "O": [[9.437, 8.204, 1.216], [0.152, 9.09, 7.83], [7.759, 0.756, 3.556], [4.476, 3.509, 9.737], [7.923, 8.621, 3.208], [4.608, 2.998, 5.878], [0.075, 6.326, 7.997], [1.373, 4.562, 2.12], [8.62, 9.672, 9.329], [3.968, 7.115, 3.187], [2.265, 7.711, 8.401], [8.549, 4.885, 5.026], [7.995, 6.428, 7.988], [4.734, 8.353, 5.281], [2.292, 1.246, 4.699], [5.37, 1.733, 8.083], [6.318, 6.414, 4.447], [6.839, 7.836, 10.26], [2.885, 1.379, 9.346], [9.208, 5.087, 9.95], [6.877, 3.994, 3.459], [1.051, 2.073, 1.192], [10.31, 7.419, 3.582], [7.212, 9.485, 5.77], [2.946, 10.315, 1.697], [0.512, 0.067, 9.988], [4.629, 4.266, 2.064], [4.986, 0.247, 6.001], [7.558, 10.485, 0.941], [9.466, 1.093, 8.005], [8.247, 6.119, 2.653], [7.086, 1.987, 6.159], [2.164, 3.809, 5.374], [9.416, 3.569, 1.658], [4.044, 5.65, 5.4], [7.027, 4.378, 0.875], [4.044, 8.665, 10.241], [5.161, 0.835, 10.342], [9.893, 9.656, 4.935], [8.261, 2.6, 9.972], [1.888, 7.545, 0.626], [3.354, 4.541, 7.646], [1.639, 9.117, 3.694], [6.264, 2.095, 1.921], [0.268, 2.735, 3.686], [5.416, 10.194, 2.378], [5.519, 5.781, 8.55], [9.269, 3.976, 7.592], [3.417, 5.943, 9.99], [0.729, 2.772, 8.849], [1.083, 7.728, 5.928], [5.826, 8.594, 7.745], [0.105, 2.356, 6.119]], "Si": [[1.322, 2.474, 4.963], [3.563, 4.256, 6.059], [8.499, 3.926, 0.334], [0.872, 7.657, 7.544], [6.104, 3.698, 2.018], [10.159, 2.613, 7.706], [7.518, 5.449, 3.959], [5.532, 1.779, 6.432], [4.251, 4.942, 8.946], [10.02, 10.214, 8.747], [5.741, 9.232, 6.291], [0.467, 8.503, 4.629], [2.932, 7.562, 9.879], [4.362, 1.919, 9.4], [9.214, 5.475, 8.35], [8.971, 7.55, 2.667], [6.778, 0.597, 2.236], [0.457, 3.268, 2.094], [4.757, 6.842, 4.545]], "Y": [[7.259, 0.957, 9.321], [8.528, 2.775, 4.767], [1.08, 9.33, 1.48], [3.081, 5.697, 1.807], [3.523, 10.172, 3.879]]}}, "structure_relaxed_by_dft": {"cubic_cell_side_angstrom": 10.511, "positions_angstrom": {"Al": [[6.568, 7.153, 8.622], [4.388, 10.027, 0.8], [8.217, 9.77, 4.469], [1.306, 1.65, 10.088], [8.005, 8.843, 0.264]], "O": [[9.394, 8.205, 1.173], [0.082, 9.035, 7.859], [7.741, 0.756, 3.576], [4.449, 3.509, 9.748], [7.919, 8.621, 3.221], [4.567, 2.96, 5.869], [0.112, 6.275, 7.991], [1.391, 4.553, 2.145], [8.571, 9.695, 9.312], [3.943, 7.061, 3.174], [2.261, 7.731, 8.381], [8.542, 4.928, 5.042], [8.04, 6.445, 7.944], [4.734, 8.369, 5.22], [2.29, 1.291, 4.699], [5.335, 1.728, 8.102], [6.331, 6.446, 4.41], [6.828, 7.788, 10.22], [2.871, 1.352, 9.416], [9.205, 5.1, 9.938], [6.911, 4.008, 3.447], [1.022, 2.066, 1.231], [10.367, 7.536, 3.471], [7.21, 9.473, 5.798], [2.92, 10.278, 1.706], [0.487, 0.036, 10.0], [4.656, 4.245, 2.059], [4.976, 0.238, 6.006], [7.537, 10.459, 0.944], [9.489, 1.087, 7.999], [8.287, 6.124, 2.661], [7.05, 2.011, 6.177], [2.159, 3.853, 5.359], [9.424, 3.615, 1.675], [4.104, 5.633, 5.404], [7.039, 4.387, 0.848], [4.044, 8.691, 10.21], [5.163, 0.86, 10.371], [9.895, 9.677, 4.929], [8.339, 2.594, 10.004], [1.921, 7.539, 0.614], [3.353, 4.522, 7.641], [1.695, 9.137, 3.76], [6.314, 2.099, 1.898], [0.242, 2.762, 3.717], [5.397, 10.218, 2.378], [5.567, 5.707, 8.512], [9.266, 3.948, 7.599], [3.458, 5.97, 9.957], [0.738, 2.77, 8.887], [1.043, 7.718, 5.929], [5.772, 8.502, 7.696], [0.134, 2.364, 6.148]], "Si": [[1.32, 2.511, 4.973], [3.569, 4.259, 6.055], [8.524, 3.947, 0.342], [0.855, 7.638, 7.55], [6.135, 3.704, 2.007], [10.187, 2.609, 7.736], [7.527, 5.471, 3.95], [5.502, 1.771, 6.454], [4.271, 4.933, 8.927], [9.995, 10.202, 8.755], [5.726, 9.206, 6.274], [0.478, 8.535, 4.638], [2.944, 7.58, 9.852], [4.335, 1.914, 9.425], [9.224, 5.468, 8.334], [8.964, 7.575, 2.634], [6.778, 0.593, 2.245], [0.45, 3.283, 2.121], [4.762, 6.838, 4.519]], "Y": [[7.266, 1.001, 9.364], [8.516, 2.834, 4.811], [1.058, 9.242, 1.551], [3.103, 5.665, 1.769], [3.528, 10.23, 3.892]]}}, "run_times": ["a learned potential's quench at 7 K/ps in LAMMPS, 4 melts to a run, 4 runs (399 atoms): 3,776 to 3,981 s each on 4 vCPUs (AMD EPYC).", "a learned potential's quench of 6 small cells in LAMMPS (82 atoms): 234 s on 4 vCPUs (AMD EPYC).", "r²SCAN relaxation, 6 runs (82 atoms): 28 to 155 s each on 16 vCPUs (AMD EPYC, Intel Xeon).", "r²SCAN single point, 6 runs (82 atoms): 5 to 19 s each on 16 vCPUs (AMD EPYC, Intel Xeon).", "HSE06 single point, 6 runs (82 atoms): 10 to 29 s each on 16 vCPUs (AMD EPYC, Intel Xeon)."]}